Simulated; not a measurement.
{"film": "amorphous In–Ga–Zn oxide (In:Ga:Zn = 3:1:1)", "defect": "one Cl in place of an O", "series": "Cl atoms in place of O in amorphous In–Ga–Zn oxide (In:Ga:Zn = 3:1:1), from site to site", "method": "Plane-wave PAW DFT in our DFT code, at the one k-point (¼, ¼, ¼) and at the film's own fixed lattice. r²SCAN found the structures, with the middle of a smooth cutoff at 330 eV in the searches and then at 540 eV. HSE06, DD-PBE0 and HISS are single points at those structures, at 510 eV. DD-PBE0 has 1/ε∞ = 0.26 of exact exchange, by the film's calculated ε∞, and HISS is a double range-separated hybrid. An even number of electrons was relaxed without spin, and then tested for a lower magnetic state in r²SCAN, but not in the hybrids. \"HSE06, relaxed\" is no single point, but has each structure converged again in HSE06. At each charge DFT relaxed starting structures about the site. Where a first round of those gave a form of the wanted sort, with an even number of electrons, a learned potential proposed more. The lowest form of that sort was taken, which needn't be the lowest in the cell. Where hops were searched, it then settled, step by step, into any lower minimum that it reaches with its charge kept, either over less than 0.2 eV or, if that minimum is no hop away, by a way no higher than its lowest hop. The film wasn't annealed about it. At +1 it's the ion Cl⁻ at the chosen O's site, or within 2.5 Å of it. At −1, r²SCAN searched for a form that traps two further electrons on metals, of which one lies within 4.2 Å of that site or of the ion. Where there is none, or the level (+1/−1) lies over the conduction edge, it's a shallow donor as far as this search shows, and any such trap is at most metastable. Its starts had the ion at or beside its site, so that form and level are for an ion that has had no time to diffuse away. Parting into a neutral vacancy and a distant ion is often lower, and is estimated apart, where both were calculated. That adds the vacancy's formation energy to that of the added ion that is its cell's lowest in r²SCAN, with no interaction or barrier. Charge 0 wasn't searched, since all three traps of one electron that we tested gave it to the band in a larger cell. A hop moves the defect by over 1.5 Å, or changes which anions are bonded to each other. It keeps its charge all the way, and in r²SCAN has a barrier back of at least 0.15 eV. Ways on which the charge leaves for a band weren't aimed at, and don't count. A move of under 2.5 Å counts only if the ion both loses a metal and gains one. Changing places with an O was hardly searched. A hop may only cross the void that it's in, and leaving that can take several times as much, so the lowest doesn't show how mobile it is. Its hops were aimed at places between the film's atoms. Most leave its own site vacant, though an O may move in. Those by way of a second vacancy, which may be far lower, weren't searched. A hop's barrier is r²SCAN's highest saddle over the start, with no zero-point energy or correction for images. Where it has several, those within 0.1 eV of that one were tested too, and some lower ones, as where its prefactor is large. Its rate adds the waiting time over any of them that lengthens the wait by a quarter or more in some method. An untested one may still be the slowest. A rate is along that one way, and counts no time in any minimum but the start. A hop's end may fall further. A single hop may be undone, so these aren't the activation energies of diffusion. Climbing-image nudged elastic bands (NEBs) ran towards the likeliest neighbouring minima. A saddle was sought at each hump, and any that converged was relaxed down both sides, until saddles, or NEBs with no hump, joined the two ends, or a few rounds had run. The lowest hops found are given, with each sort of end in turn. Rates are from harmonic transition-state theory with quantum modes and no thermal expansion, times Skodje and Truhlar's tunnelling factor for a parabolic barrier. A prefactor is one saddle's rate divided by exp(−barrier/kT), so it includes the zero-point energy, which the barrier leaves out. Every method's rate has r²SCAN's prefactor, in which any other mode within 15 cm⁻¹ of zero counts as 15. The modes are the whole cell's, at the lower cutoff. Structures and charges are r²SCAN's. A way that was still unjoined after a few rounds of NEBs was dropped, unless those put it under every joined hop, in which case more were run. In, Ga and Zn count as bonded to O, F or N within 2.65, 2.35 and 2.5 Å, and to Cl within 0.35 more. Two anions are bonded within 2.1 Å, or 2.3 with Cl. A metal's count of O leaves out an added O₂. Its bond to O is broken or made if it passes that length by 0.15 Å on both sides.", "film's_making": "The film is modelled by 8 cubic, periodic and stoichiometric cells of 168 atoms, with no surface and no hydrogen of their own. A learned potential cooled each from a melt, at 10 K/ps from 1,900 to 700 K, at no pressure. r²SCAN relaxed the cells to zero pressure, though a cube keeps a shear stress of about 1 GPa, and aged them: it put a vacancy (neutral, and +2) or a proton at each O, or a hydride beside each metal atom, relaxed, undid that and relaxed again, and kept any form that was over 0.04 eV lower with no O–O or metal–metal bond. A wider search can still find lower ones. A sputtered or ALD film isn't made so, and its structure may differ.", "known_errors": "At 14 sites of seven such defects in two compositions, r²SCAN's search was repeated with about twice the starts and paths. Two, of F and Cl in an O's place, found lower starts and hadn't ended. Of the others' 14 lowest barriers, eight stayed within 0.05 eV, and six fell, by 3 to 23%, so a lower hop is often missed. Converged again in cells four times as large, in r²SCAN at the lower cutoff, 13 barriers moved by 0.06 eV (root mean square; 4% of their mean), and one of them by about 20%. Another, which moves 26 atoms, didn't converge there. At the same structures, 94 r²SCAN barriers, none of them O₂'s, differed in VASP by 0.05 eV (root mean square; 4% of their mean), and the oxide ion's by 9%. Against the RPA at the same structures, 131 barriers of F, Cl, N₂ and the oxide ion differed by 8% in r²SCAN, 4% in HSE06, 5% in DD-PBE0 and 14% in HISS (root mean squares, over their mean of 1.3 eV). These defects' prefactors weren't tested, and nor was the harmonic approximation.", "lab_check": "We know of no measured barrier or rate that is surely this defect's, so these values are unchecked.", "cell": {"atoms": "In42 Ga14 Zn14 O98", "side_Å": 12.97, "film's_density_g/cm³": 6.27}, "site": "cell 8, site 148 (InGa2), an O that was chosen at random, apart from its cell's others", "charges": [{"charge": "+1", "start": {"it_is": "a chloride ion", "its_anions": [{"atom": "Cl", "its_metals_(and_how_many_O_each_has)": "Ga at 2.26 Å (4 O), Ga at 2.55 Å (5 O), In at 2.62 Å (5 O)", "Bader_charge_e": -0.65}]}, "search": "18 relaxations at neighbouring places, 18 NEBs and 16 saddles, some of which may be the same", "hops": [{"hop": "Cl moves to another place", "its_move_Å": 2.58, "its_metals": {"kept": "none", "lost": "InGa2", "gained": "In3"}, "from_its_site_at_the_start_and_the_end_Å": [0.4, 2.7], "an_O_ends_within_1_Å_of_where_it_was": false, "saddles_on_the_way": 2, "film's_change": {"furthest_move": "Cl by 2.58 Å", "move_over_0.5_Å": "1 Cl, 7 O and 1 In", "bonds_broken": "2 In–O and 2 Zn–O", "bonds_made": "1 Ga–O"}, "saddle": {"its_unstable_mode_moves_most": "O", "its_anions": [{"atom": "Cl", "its_metals_(and_how_many_O_each_has)": "In at 2.57 Å (5 O), In at 2.60 Å (5 O), In at 2.66 Å (5 O)", "Bader_charge_e": -0.66}], "moving_O's_metals": "In at 2.02 Å (6 O), In at 2.06 Å (5 O)", "atoms_within_3.5_Å_of_the_moving_O_xyz": "O 0.00 0.00 0.00; In 1.20 -0.08 -1.62; In 0.16 -1.77 1.03; O -0.52 1.28 -2.31; Ga -2.05 0.25 -1.76; O 1.31 -2.30 -0.82; Cl -0.46 2.05 1.93; O -1.35 -1.50 -2.38; O 0.27 -1.01 2.95; O 2.40 1.84 -1.21; In 1.85 2.65 0.75; O -1.32 -3.06 0.23; O -3.24 -0.63 -0.57; O -2.64 1.95 -0.74; Ga -3.09 1.11 0.94", "imaginary_wavenumber_cm⁻¹": 100}, "end": {"it_is": "a chloride ion", "its_anions": [{"atom": "Cl", "its_metals_(and_how_many_O_each_has)": "In at 2.60 Å (5 O), In at 2.63 Å (5 O), In at 2.65 Å (5 O)", "Bader_charge_e": -0.67}]}, "end_over_the_start_eV": {"r²SCAN": 1.35, "HSE06": 1.28, "DD-PBE0": 1.28, "HISS": 1.24, "HSE06, relaxed": 1.28}, "barrier_eV": {"r²SCAN": 1.51, "HSE06": 1.46, "DD-PBE0": 1.46, "HISS": 1.48, "HSE06, relaxed": 1.46}, "barrier's_range_across_methods": {"eV": 0.06, "percent_of_their_mean": 4}, "zero-point_change_eV": 0.04, "rates": {"100 °C": {"prefactor_THz": 4.2, "log10_of_the_rate_per_second": {"r²SCAN": -7.8, "HSE06": -7.1, "DD-PBE0": -7.1, "HISS": -7.3, "HSE06, relaxed": -7.2}, "range_in_decades": 0.8}, "250 °C": {"prefactor_THz": 5.4, "log10_of_the_rate_per_second": {"r²SCAN": -1.9, "HSE06": -1.3, "DD-PBE0": -1.3, "HISS": -1.5, "HSE06, relaxed": -1.4}, "range_in_decades": 0.6}, "400 °C": {"prefactor_THz": 6.1, "log10_of_the_rate_per_second": {"r²SCAN": 1.4, "HSE06": 1.9, "DD-PBE0": 1.8, "HISS": 1.7, "HSE06, relaxed": 1.8}, "range_in_decades": 0.4}}}], "barriers_of_the_other_hops_that_were_found,_in_r²SCAN_at_the_lower_cutoff_eV": [1.86, 2.17, 2.39]}], "note_on_the_runs": "A run of rough relaxations has up to four, with the time of all and the steps of the longest.", "run_times": ["rough r²SCAN relaxations of a search, in our DFT code, 5 runs (168 atoms): 220 to 2,174 s each on 4 vCPUs (AMD EPYC, Intel Xeon).", "rough r²SCAN bands, with their saddles and descents, in our DFT code, 18 runs (168 atoms): 213 to 4,423 s each on 4 vCPUs (AMD EPYC, Intel Xeon).", "r²SCAN saddle search and single point, in our DFT code (168 atoms): 702 s on 8 vCPUs (Intel Xeon).", "single points in HSE06, DD-PBE0, HISS, with the search for lower states, in our DFT code, 2 runs (168 atoms): 40 to 68 s each on one H100.", "HSE06 saddle search and single point, in our DFT code (168 atoms): 30 s on one H100.", "r²SCAN relaxation and single point, in our DFT code (168 atoms): 785 s on 8 vCPUs (Intel Xeon).", "HSE06 relaxation and single point, in our DFT code (168 atoms): 25 s on one H100.", "the whole cell's rough r²SCAN force constants, by finite differences, in our DFT code, 2 runs (168 atoms): 187 to 189 s each on one H100."]}